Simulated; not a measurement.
{"formula": "SrBi7Ti6O24", "space_group": "P1", "property": "orbital make-up of the electronic states", "method": {"name": "r²SCAN, with Löwdin's projections of the states", "program": "our DFT code", "known_error": "In our tests on 61 crystals, our DFT code and VASP agreed within 0.05 eV on a centre and 1 point on a share nine times in ten, but another choice of orbitals often changes a share by 10 to 60% of itself, and typically moves a centre by 0.1 eV, or by 0.3 for an early metal's d and 0.7 for a metal's p."}, "notes": ["Our DFT code projects the states on free atoms' orbitals, made orthogonal by Löwdin's method, and our own script averages over energy, so counts and shares are approximate.", "A shell's centre is the mean energy of the middle 80% of its filled states, over all its element's atoms, and its marks are the means around their 10% and 90% points. Its count includes its share of the bonds, so a formally empty shell has one too.", "What a shell has below the lowest energy that is counted, as in the 2s bands of N, O and F, is left out, so its count can be short.", "Energies are from the valence-band top, and states are counted down to −12 eV, or −17 for Bi 6s. A shell may have gaps between its marks, so its centre is a mean and needn't be a level. Weight in a distant band can pull a mark far out, and the centre too.", "The shares of the highest filled and the lowest empty state are means over any states that are degenerate with them. Those within 0.3 eV can differ, since a flatter band nearby can outweigh that state.", "The rest of the states lies in shells that aren't named, such as most elements' outer s, or in no orbital, as between the atoms. Most metals' empty p shells aren't projected on, so their neighbours' counts and shares take in part of that weight.", "The empty d shell of Sr is projected on for the shares, and not for the counts.", "The d shell of Sr is wide enough to take in part of the neighbours' states, so its weight in the filled states can be too high.", "These states are calculated without spin–orbit coupling, which would split Bi 6p.", "The remaining notes are on the crystal's structure and ground state.", "r²SCAN can choose the wrong magnetic order, or give one to a crystal that really has none."], "caution": "The crystal's structure or ground state is in some doubt; see the notes after the results.", "values": {"filled_shells": {"Bi 6s": {"electrons_per_atom": 1.7, "centre_eV": -8.27, "lower_mark_eV": -10.1, "upper_mark_eV": -1.1}, "Bi 6p": {"electrons_per_atom": 1.3, "centre_eV": -3.82, "lower_mark_eV": -5.2, "upper_mark_eV": -1.6}, "Ti 3d": {"electrons_per_atom": 2.0, "centre_eV": -3.29, "lower_mark_eV": -4.8, "upper_mark_eV": -1.6}, "O 2p": {"electrons_per_atom": 4.9, "centre_eV": -2.61, "lower_mark_eV": -4.8, "upper_mark_eV": -0.9}}, "shares_within_0.3_eV_of_the_valence_band_top_percent": {"O 2p": 79, "Bi 6s": 14, "Ti 3d": 2, "Bi 6p": 2, "the rest": 2}, "shares_within_0.3_eV_of_the_conduction_band_bottom_percent": {"O 2p": 74, "Bi 6s": 17, "Ti 3d": 4, "Bi 6p": 2, "the rest": 3}, "shares_of_the_highest_filled_state_percent": {"O 2p": 73, "Bi 6s": 21, "Bi 6p": 4, "Ti 3d": 1, "the rest": 2}, "shares_of_the_lowest_empty_state_percent": {"O 2p": 76, "Bi 6s": 13, "Ti 3d": 3, "Bi 6p": 2, "the rest": 7}, "other_spins_edge_below_the_valence_band_top_eV": 0.08, "other_spins_edge_above_the_conduction_band_bottom_eV": 2.45, "top_and_bottom_have_opposite_spins": true}, "structure": {"cell": {"a": 5.39, "b": 5.405, "c": 17.007, "alpha": 81.05, "beta": 89.74, "gamma": 89.83}, "sites": [["Sr", "1a", -0.001, -0.0035, 0.0032], ["Bi", "1a", 0.0168, 0.9006, 0.3026], ["Bi", "1a", 0.4796, 0.3955, 0.3038], ["Bi", "1a", 0.4875, 0.6748, 0.7391], ["Bi", "1a", 0.5196, 0.5077, 0.0253], ["Bi", "1a", 0.5152, 0.8249, 0.4554], ["Bi", "1a", 0.9727, 0.3275, 0.4565], ["Bi", "1a", 0.9943, 0.1473, 0.749], ["Ti", "1a", 0.0027, 0.4221, 0.1369], ["Ti", "1a", 0.4814, 0.1836, 0.6199], ["Ti", "1a", 0.4864, 0.0587, 0.8759], ["Ti", "1a", 0.4872, 0.9343, 0.1377], ["Ti", "1a", 0.9973, 0.5543, 0.8775], ["Ti", "1a", 0.9922, 0.674, 0.6191], ["O", "1a", 0.0306, 0.3614, 0.2409], ["O", "1a", 0.0749, 0.565, 0.7516], ["O", "1a", 0.182, 0.3613, 0.621], ["O", "1a", 0.1826, 0.84, 0.8743], ["O", "1a", 0.2376, 0.5929, 0.3784], ["O", "1a", 0.2425, 0.6866, 0.1062], ["O", "1a", 0.2532, 0.0932, 0.3781], ["O", "1a", 0.2424, 0.19, 0.1044], ["O", "1a", 0.275, 0.321, 0.8866], ["O", "1a", 0.2849, 0.8639, 0.6246], ["O", "1a", 0.4186, 0.0794, 0.7506], ["O", "1a", 0.455, 0.8798, 0.2415], ["O", "1a", 0.5316, 0.9429, 0.9823], ["O", "1a", 0.5612, 0.2271, 0.517], ["O", "1a", 0.6987, 0.758, 0.844], ["O", "1a", 0.7302, 0.6727, 0.1168], ["O", "1a", 0.7006, 0.4275, 0.6582], ["O", "1a", 0.7358, 0.5893, 0.3782], ["O", "1a", 0.7517, 0.0905, 0.378], ["O", "1a", 0.7609, 0.9142, 0.6555], ["O", "1a", 0.7382, 0.1868, 0.1136], ["O", "1a", 0.7802, 0.2537, 0.8572], ["O", "1a", 0.9266, 0.7213, 0.5154], ["O", "1a", 0.9325, 0.5067, 0.9848]], "relaxed_in": "r²SCAN", "starting_structure": "a guess, made by putting other elements into another crystal's structure, and relaxing or resizing it with learned potentials"}, "ground_state": {"method": "r²SCAN", "program": "our DFT code", "energy_above_hull_meV_per_atom": 18, "magnetic_order": "ferromagnetic", "kind_of_order_is_decided_in_this_method": false}, "notes_on_the_results": {"notes": ["The remaining notes are on the crystal's structure and ground state.", "The magnetic order is undecided, since the lowest states are too close to rank with confidence.", "The gap depends on the order: in r²SCAN and on the same k-points, another state, with opposed spins and no net moment, has a gap that is 0.22 eV wider.", "The ground state's band edges weren't searched for again with spin–orbit coupling, so its gap with that may be too wide.", "In r²SCAN, a gap as narrow as this crystal's is often half the real one, or less."]}, "run_times": {"this_property": ["Our DFT code, r²SCAN single point with density of states, 2 runs (38 atoms, 108 k-points, 484-point k-mesh for the density of states, spin-polarised): 16 to 20 min each on 16 vCPUs (AMD EPYC).", "Of these, the runs added for the analysis of the shells (methods run: r²SCAN) used 4.3 vCPU-hours.", "Of these, the runs added for the analysis of the band edges (methods run: r²SCAN) used 5.3 vCPU-hours.", "A calculation may also rest on runs that weren't added for it."]}}